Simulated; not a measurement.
{"series": "Single impacts of H on bare Si(100), with buckled dimers (p(2×2)), along the normal, aimed at point 1 of an evenly scattered sequence", "what_changes": "the impact's energy", "about": "These values are gathered from the members' own records, and the series may have further members that aren't given here. A pair of members is compared in the methods that have both. The methods disagree on it if two put it in opposite orders, each by more than any stated margin, and it's otherwise too close to tell if one is within that margin. Signs are counted likewise. A percentage is null where the mean size is within the margin. Agreement between methods doesn't show that they're right.", "quantities": [{"quantity": "the greatest kinetic energy of any of the slab's atoms, in eV", "methods_and_checks": ["Each value is from one trajectory of a neutral atom into a slab at rest, by Born–Oppenheimer dynamics in VASP in the functional that is named. It hasn't been checked against measurements."], "members": [{"member": "5 eV", "note": "Its own record lists a doubt.", "r²SCAN": 0.68}, {"member": "12 eV", "note": "Its own record lists a doubt.", "r²SCAN": 0.33}, {"member": "25 eV", "note": "Its own record lists a doubt.", "r²SCAN": 2.92}]}, {"quantity": "the potential energy at the step with the greatest force on the projectile, in eV", "methods_and_checks": ["Single points in VASP on structures from one r²SCAN trajectory for each member, counted from the slab at rest and the projectile far away. All the methods share those structures, and what an impact leaves is partly chance, so their agreement doesn't make a jump between members a trend. No such energy has been checked against a measurement."], "members": [{"member": "5 eV", "note": "Its own record lists a doubt.", "r²SCAN": 4.51, "r²SCAN+rVV10": 4.47, "PBEsol": 4.23, "RPBE": 4.65}, {"member": "12 eV", "note": "Its own record lists a doubt.", "r²SCAN": 2.4, "r²SCAN+rVV10": 2.37, "PBEsol": 2.2, "RPBE": 2.56}, {"member": "25 eV", "note": "Its own record lists a doubt.", "r²SCAN": 20.61, "r²SCAN+rVV10": 20.58, "PBEsol": 20.35, "RPBE": 20.86}], "agreement": {"margin": 0.2, "all methods": {"on_each_member's_sign": {"agree": 3, "disagree": 0}, "on_each_pair's_order": {"agree": 3, "disagree": 0}}, "r²SCAN+rVV10 against r²SCAN": {"on_each_member's_sign": {"agree": 3, "disagree": 0}, "on_each_pair's_order": {"agree": 3, "disagree": 0}, "mean_difference": -0.0333, "mean_absolute_difference_as_percent_of_the_mean_size": 0.4, "mean_absolute_difference_in_changes_between_members_as_percent_of_their_mean_size": 0.1}, "PBEsol against r²SCAN": {"on_each_member's_sign": {"agree": 3, "disagree": 0}, "on_each_pair's_order": {"agree": 3, "disagree": 0}, "mean_difference": -0.247, "mean_absolute_difference_as_percent_of_the_mean_size": 2.7, "mean_absolute_difference_in_changes_between_members_as_percent_of_their_mean_size": 0.4}, "RPBE against r²SCAN": {"on_each_member's_sign": {"agree": 3, "disagree": 0}, "on_each_pair's_order": {"agree": 3, "disagree": 0}, "mean_difference": 0.183, "mean_absolute_difference_as_percent_of_the_mean_size": 2.0, "mean_absolute_difference_in_changes_between_members_as_percent_of_their_mean_size": 0.6}}}]}